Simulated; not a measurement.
{"material": "Pmc2₁ AlGaN₂(010) [wurtzite (10-10)] on R-3m CuGaO₂(11-20)", "family": "junctions of semiconductors and insulators", "design": {"substrate": "CuGaO2", "film": "AlGaN2", "fit": 1}, "method": "One abrupt interface between two stoichiometric slabs in vacuum, at 0 K, with the film strained to the substrate. Indices are on the axes of each space group's standard setting. Each crystal was relaxed beforehand in r²SCAN+rVV10 in VASP. The learned potential PET-MAD ranked its faces and endings, and with D3 chose the arrangement, and but for magnetic metals and some other magnets set the film's thinning and inner displacements and each slab's far face, which DFT holds as they are. r²SCAN+rVV10 in our DFT code (PAW, 480 eV, dipole correction) relaxed up to 6 Å on each side of the interface, and the same atoms of each slab alone, for up to three pairs of endings. The values are those of the pair with the highest work of separation less the cost of its two cuts, which is the potential's less what the bare slabs gain in DFT. Band edges are those of the unstrained bulk crystals in HSE06, plus any spin–orbit shift from r²SCAN in VASP, lined up by the atoms' potentials in each slab's middle, and followed to the interface along any field there.", "check_against_measurements": {"summary": "The valence offsets were compared with published measurements on 103 pairs, whatever face was measured, and the conduction offsets on 40, many of them derived from measured gaps. They were 0.91 and 0.93 eV off (root mean square). Half of the valence offsets were within 0.38 eV, but 19 missed by over 1 eV, and the worst by 3.9 eV. Sorted afterwards, those with a face that is said to be made neutral by a partly filled plane, or with a warning of a field, did no better than predicting no change, and those with a gap of over 6 eV were about 1.2 eV off. The work and the dipole are unchecked. About a fifth of the library was added after this comparison: most of its magnets, ordered alloys and semimetals, every crystal of over 24 atoms, and those with Pr, Nd or a noble gas.", "properties": {"valence offset": {"bar": "missed, with a mean error in a change of 0.92 eV, against a bar of 0.35 and 1.76 for predicting no change", "least_change_taken_as_resolved": "0.95 eV"}, "conduction offset": {"bar": "missed, with a mean error in a change of 0.70 eV, against a bar of 0.35 and 1.42 for predicting no change", "least_change_taken_as_resolved": "0.95 eV"}}}, "known_limit": "Our DFT code often warns that a k-mesh, which is shifted off Γ, lacks the crystal's symmetry. For 107 bulk crystals with that warning, the HSE06 gaps were within 0.1 eV of VASP's. Its effect on the slabs is untested.", "warnings": ["Under this face, AlGaN₂'s ordered cell has planes with unlike shares of Ga and Al, where a random alloy's are alike. So its bare levels and the values belong to this ordering and ending, and needn't be the alloy's.", "AlGaN₂ is a small ordered cell, which stands for a crystal whose mixed atoms are usually disordered. Its gap and band edges may differ from a random one's by a few tenths of an eV.", "Nothing tests how far the two crystals would react in time, or whether this interface could be grown. Other faces, endings or oxygen contents can give very different values."], "substrate": {"formula": "CuGaO2", "space_group": "R-3m", "lattice_lengths_A": [2.96, 2.96, 17.18], "face": "(11-20)", "cells_in_the_ending": 1, "outer_planes_before_relaxing": "CuGaO₂, CuGaO₂ at 1.5 Å, CuGaO₂ at 3.0 Å", "on_the_relaxed_bare_face": "each element's outermost atom lies at a depth of 0.0 Å for O, 0.1 Å for Cu and 0.2 Å for Ga", "hse06_gap_eV": 2.44, "r2scan_rvv10_gap_without_spin_orbit_coupling_eV": 1.27, "spin_orbit_coupling_included": true, "bare_ionisation_energy_eV": 5.54, "bare_electron_affinity_eV": 3.1}, "film": {"formula": "AlGaN2", "space_group": "Pmc2_1", "lattice_lengths_A": [3.141, 5.435, 5.088], "face": "(010)", "cells_in_the_ending": 1, "outer_planes_before_relaxing": "GaN, AlN at 0.9 Å, AlN at 2.7 Å", "on_the_relaxed_bare_face": "each element's outermost atom lies at a depth of 0.0 Å for N, 0.2 Å for Ga and 0.9 Å for Al", "note": "The lattice lengths are the unstrained crystal's, and the bare levels the strained film's.", "hse06_gap_eV": 4.39, "r2scan_rvv10_gap_without_spin_orbit_coupling_eV": 3.55, "spin_orbit_coupling_included": true, "bare_ionisation_energy_eV": 6.79, "bare_electron_affinity_eV": 2.4}, "fit": "4 cells of AlGaN₂(010) on 2 of CuGaO₂(11-20), with [100] along [1-10-1], in 58.7 Å² and 248 atoms; the film is strained by −3.4% and −4.9% in the plane and +2.9% along its normal", "values": {"valence_offset_eV": -0.46, "conduction_offset_eV": 1.49, "work_of_separation_J_per_m2": 2.72, "shortest_distance_across_A": 1.86, "interface_dipole_eV": 0.78, "alignment": "straddling (type I), with the lower conduction edge in CuGaO₂ and the higher valence edge in CuGaO₂"}, "standard_errors": {}, "definitions": {"valence_offset_eV": "The film's valence edge less the substrate's.", "conduction_offset_eV": "The film's conduction edge less the substrate's.", "work_of_separation_J_per_m2": "The energy to part the interface into two relaxed slabs, with the film still strained.", "shortest_distance_across_A": "The shortest distance between an atom of the substrate and one of the film.", "interface_dipole_eV": "How far joining raises the film's levels against the substrate's, from where a common vacuum level puts them."}, "search": ["the learned potential PET-MAD, with D3's dispersion, relaxed 32 placings, and has a work of separation of 2.69 J/m² for this one", "CuGaO₂ ends, before relaxing and in one cell of its face, in CuGaO₂, CuGaO₂ at 1.5 Å, CuGaO₂ at 3.0 Å", "AlGaN₂ ends, before relaxing and in one cell of its face, in GaN, AlN at 0.9 Å, AlN at 2.7 Å", "AlGaN₂'s indices are on its ordered cell's axes, and its (010) is the (10-10) face of its parent wurtzite"], "other_endings": [], "bonding": "shortest distance across 1.86 Å (N–Ga, the film's atom first); contacts within 1.17 times their covalent radii and 0.7 Å of both atoms' shortest: N–Ga 5.1 per nm² at 1.86–2.13 Å, Ga–O 6.8 per nm² at 1.93–2.13 Å, Ga–Cu 3.4 per nm² at 2.47–2.50 Å, Al–Ga 1.7 per nm² at 2.65 Å", "structure": {"cell_A": [[1.709, 5.727, 0.0], [-10.254, 0.0, 0.0], [0.0, 0.0, 56.0]], "symbols": "Cu Ga O O Cu Ga O O Cu Ga O O Cu Ga O O Cu Ga O O Cu Ga O O Cu Ga O O Cu Ga O O Cu Ga O O Cu Ga O O Cu Ga O O Cu Ga O O Cu Ga O O Cu Ga O O Cu Ga O O Cu Ga O O Cu Ga O O Cu Ga O O Cu Ga O O Cu Ga O O Cu Ga O O Cu Ga O O Cu Ga O O Cu Ga O O Cu Ga O O Cu Ga O O Cu Ga O O Cu Ga O O Cu Ga O O Cu Ga O O Ga N Al N N Al N Ga Ga N Al N N Al N Ga Ga N Al N N Al N Ga Ga N Al N N Al N Ga Ga N Al N N Al N Ga Ga N Al N N Al N Ga Ga N Al N N Al N Ga Ga N Al N N Al N Ga Ga N Al N N Al N Ga Ga N Al N N Al N Ga Ga N Al N N Al N Ga Ga N Al N N Al N Ga Ga N Al N N Al N Ga Ga N Al N N Al N Ga Ga N Al N N Al N Ga Ga N Al N N Al N Ga", "substrate_atoms": 120, "positions_from_the_learned_potential_A": [[-3.42, 5.72, 6.69], [-1.71, 2.86, 6.75], [-3.24, 3.86, 6.55], [-0.18, 1.85, 6.56], [-0.86, 5.72, 8.17], [-4.27, 2.86, 7.93], [-0.8, 3.89, 8.09], [-2.62, 1.83, 8.09], [-3.41, 5.72, 9.53], [-1.71, 2.86, 9.57], [-3.4, 3.87, 9.51], [-0.01, 1.86, 9.52], [-0.85, 5.73, 11.02], [-4.27, 2.86, 10.98], [-0.85, 3.88, 11.02], [-2.57, 1.85, 11.02], [-5.13, 0.0, 12.48], [-1.71, 2.86, 12.48], [-3.42, 3.88, 12.48], [0.0, 1.85, 12.48], [-2.56, 0.0, 13.96], [-4.27, 2.86, 13.96], [-0.85, 3.88, 13.96], [-2.56, 1.85, 13.96], [-5.13, 0.0, 15.44], [-1.71, 2.86, 15.44], [-3.42, 3.88, 15.44], [0.0, 1.85, 15.44], [-2.56, 0.0, 16.92], [-4.27, 2.86, 16.92], [-0.85, 3.88, 16.92], [-2.56, 1.85, 16.92], [-5.13, 0.0, 18.4], [-1.71, 2.86, 18.4], [-3.42, 3.88, 18.4], [0.0, 1.85, 18.4], [-2.56, 0.0, 19.88], [-4.27, 2.86, 19.88], [-0.85, 3.88, 19.88], [-2.56, 1.85, 19.88], [-5.13, 0.0, 21.36], [-1.71, 2.86, 21.36], [-3.42, 3.88, 21.36], [0.0, 1.85, 21.36], [-0.85, 5.73, 22.84], [-4.27, 2.87, 22.83], [-0.86, 3.87, 22.84], [-2.56, 1.85, 22.84], [-5.12, 0.03, 24.24], [-1.71, 2.86, 24.33], [-3.42, 3.9, 24.27], [0.0, 1.84, 24.29], [-2.59, 0.0, 25.73], [-4.23, 2.93, 25.8], [-0.86, 3.86, 25.8], [-2.57, 1.87, 25.8], [-5.15, 0.11, 26.78], [-1.69, 2.89, 27.38], [-3.4, 4.02, 27.15], [-0.02, 1.77, 27.22], [-8.54, 5.72, 6.69], [-6.84, 2.86, 6.75], [-8.36, 3.86, 6.55], [-5.31, 1.85, 6.56], [-5.98, 5.72, 8.17], [-9.4, 2.86, 7.93], [-5.92, 3.89, 8.09], [-7.75, 1.83, 8.09], [-8.54, 5.72, 9.53], [-6.84, 2.86, 9.57], [-8.53, 3.87, 9.51], [-5.14, 1.86, 9.52], [-5.98, 5.73, 11.02], [0.85, 2.86, 10.98], [-5.98, 3.88, 11.02], [-7.69, 1.85, 11.02], [-10.25, 0.0, 12.48], [-6.84, 2.86, 12.48], [-8.54, 3.88, 12.48], [-5.13, 1.85, 12.48], [-7.69, 0.0, 13.96], [-9.4, 2.86, 13.96], [-5.98, 3.88, 13.96], [-7.69, 1.85, 13.96], [-10.25, 0.0, 15.44], [-6.84, 2.86, 15.44], [-8.54, 3.88, 15.44], [-5.13, 1.85, 15.44], [-7.69, 0.0, 16.92], [-9.4, 2.86, 16.92], [-5.98, 3.88, 16.92], [-7.69, 1.85, 16.92], [-10.25, 0.0, 18.4], [-6.84, 2.86, 18.4], [-8.54, 3.88, 18.4], [-5.13, 1.85, 18.4], [-7.69, 0.0, 19.88], [-9.4, 2.86, 19.88], [-5.98, 3.88, 19.88], [-7.69, 1.85, 19.88], [-10.25, 0.0, 21.36], [-6.84, 2.86, 21.36], [-8.54, 3.88, 21.36], [-5.13, 1.85, 21.36], [-7.69, 0.0, 22.82], [0.85, 2.86, 22.83], [-5.98, 3.88, 22.83], [-7.69, 1.85, 22.84], [1.7, 5.71, 24.24], [-6.84, 2.88, 24.3], [-8.55, 3.86, 24.3], [-5.13, 1.88, 24.32], [-7.68, 0.02, 25.85], [0.82, 2.82, 25.82], [-5.98, 3.9, 25.8], [-7.67, 1.87, 25.82], [1.51, 5.71, 26.78], [-6.8, 2.89, 27.2], [-8.63, 3.92, 27.16], [-5.06, 1.91, 27.24], [-6.32, 2.79, 49.2], [-4.62, 2.27, 49.45], [-4.56, 0.69, 48.56], [-2.8, 0.15, 48.41], [-5.13, 0.87, 46.73], [-6.9, 1.4, 46.62], [-2.31, 1.56, 45.7], [-4.15, 2.13, 45.71], [-6.49, 2.84, 43.86], [-4.65, 2.28, 43.85], [-4.56, 0.69, 42.9], [-2.79, 0.15, 42.84], [-5.14, 0.86, 41.13], [-6.9, 1.41, 41.07], [-2.3, 1.57, 40.12], [-4.14, 2.12, 40.11], [-6.49, 2.84, 38.27], [-4.65, 2.28, 38.26], [-4.56, 0.69, 37.31], [-2.79, 0.15, 37.25], [-5.14, 0.86, 35.54], [-6.9, 1.41, 35.48], [-2.3, 1.57, 34.53], [-4.14, 2.12, 34.52], [-6.49, 2.84, 32.68], [-4.66, 2.25, 32.68], [-4.55, 0.66, 31.73], [-2.77, 0.15, 31.6], [-5.14, 0.77, 29.96], [-6.91, 1.33, 29.89], [-2.32, 1.67, 28.89], [-4.17, 2.06, 28.99], [-1.62, 1.36, 49.2], [0.08, 0.84, 49.45], [-8.41, 4.99, 48.56], [-6.65, 4.45, 48.41], [1.28, 5.16, 46.73], [-0.49, 5.7, 46.62], [-7.86, 0.13, 45.7], [-9.7, 0.7, 45.71], [-1.79, 1.41, 43.86], [0.05, 0.85, 43.85], [-8.4, 4.99, 42.9], [-6.63, 4.44, 42.84], [1.27, 5.16, 41.13], [-0.5, 5.7, 41.07], [-7.85, 0.13, 40.12], [-9.69, 0.69, 40.11], [-1.79, 1.41, 38.27], [0.05, 0.85, 38.26], [-8.4, 4.99, 37.31], [-6.63, 4.44, 37.25], [1.27, 5.16, 35.54], [-0.5, 5.7, 35.48], [-7.85, 0.13, 34.53], [-9.69, 0.69, 34.52], [-1.79, 1.39, 32.69], [0.05, 0.87, 32.68], [-8.4, 5.02, 31.72], [-6.64, 4.45, 31.67], [1.28, 5.27, 29.93], [-2.21, 0.01, 29.75], [-7.83, 0.12, 28.89], [-9.57, 0.78, 28.98], [-5.47, 5.65, 49.2], [-3.77, 5.13, 49.45], [-3.71, 3.56, 48.56], [-1.95, 3.01, 48.41], [-4.28, 3.73, 46.73], [-6.04, 4.27, 46.62], [-1.45, 4.43, 45.7], [-3.29, 4.99, 45.71], [-5.63, 5.7, 43.86], [-3.8, 5.15, 43.85], [-3.7, 3.56, 42.9], [-1.93, 3.01, 42.84], [-4.28, 3.72, 41.13], [-6.05, 4.27, 41.07], [-1.44, 4.43, 40.12], [-3.28, 4.99, 40.11], [-5.63, 5.7, 38.27], [-3.8, 5.15, 38.26], [-3.7, 3.56, 37.31], [-1.93, 3.01, 37.25], [-4.28, 3.72, 35.54], [-6.05, 4.27, 35.48], [-1.44, 4.43, 34.53], [-3.28, 4.99, 34.52], [-5.63, 5.7, 32.69], [-3.8, 5.12, 32.68], [-3.73, 3.53, 31.75], [-1.95, 3.02, 31.72], [-4.32, 3.67, 29.98], [-6.06, 4.31, 29.88], [-1.37, 4.32, 28.91], [-3.21, 4.84, 29.04], [-0.77, 4.22, 49.2], [0.93, 3.7, 49.45], [-9.26, 2.12, 48.56], [-7.5, 1.58, 48.41], [0.42, 2.3, 46.73], [-1.34, 2.83, 46.62], [-7.01, 3.0, 45.7], [-8.85, 3.56, 45.71], [-0.93, 4.27, 43.86], [0.9, 3.71, 43.85], [-9.26, 2.12, 42.9], [-7.49, 1.58, 42.84], [0.42, 2.29, 41.13], [-1.35, 2.84, 41.07], [-7.0, 3.0, 40.12], [-8.83, 3.56, 40.11], [-0.93, 4.27, 38.27], [0.9, 3.71, 38.26], [-9.26, 2.12, 37.31], [-7.49, 1.58, 37.25], [0.42, 2.29, 35.54], [-1.35, 2.84, 35.48], [-7.0, 3.0, 34.53], [-8.83, 3.56, 34.52], [-0.93, 4.29, 32.68], [0.91, 3.73, 32.67], [-9.23, 2.13, 31.77], [-7.47, 1.57, 31.67], [0.43, 2.34, 30.02], [-1.35, 2.83, 30.0], [-7.02, 2.97, 29.05], [-8.83, 3.62, 29.06]], "relaxed_positions_A": [[-3.42, 5.72, 6.69], [-1.71, 2.86, 6.75], [-3.24, 3.86, 6.55], [-0.18, 1.85, 6.56], [-0.86, 5.72, 8.17], [-4.27, 2.86, 7.93], [-0.8, 3.89, 8.09], [-2.62, 1.83, 8.09], [-3.41, 5.72, 9.53], [-1.71, 2.86, 9.57], [-3.4, 3.87, 9.51], [-0.01, 1.86, 9.52], [-0.85, 5.73, 11.02], [-4.27, 2.86, 10.98], [-0.85, 3.88, 11.02], [-2.57, 1.85, 11.02], [-5.13, 0.0, 12.48], [-1.71, 2.86, 12.48], [-3.42, 3.88, 12.48], [0.0, 1.85, 12.48], [-2.56, 0.0, 13.96], [-4.27, 2.86, 13.96], [-0.85, 3.88, 13.96], [-2.56, 1.85, 13.96], [-5.13, 0.0, 15.44], [-1.71, 2.86, 15.44], [-3.42, 3.88, 15.44], [0.0, 1.85, 15.44], [-2.56, 0.0, 16.92], [-4.27, 2.86, 16.92], [-0.85, 3.88, 16.92], [-2.56, 1.85, 16.92], [-5.13, 0.0, 18.4], [-1.71, 2.86, 18.4], [-3.42, 3.88, 18.4], [0.0, 1.85, 18.4], [-2.56, 0.0, 19.88], [-4.27, 2.86, 19.88], [-0.85, 3.88, 19.88], [-2.56, 1.85, 19.88], [-5.13, 0.0, 21.36], [-1.71, 2.86, 21.36], [-3.42, 3.88, 21.36], [0.0, 1.85, 21.36], [-0.86, 5.72, 22.84], [-4.27, 2.87, 22.83], [-0.86, 3.87, 22.83], [-2.56, 1.85, 22.83], [-5.12, 0.02, 24.22], [-1.71, 2.86, 24.33], [-3.42, 3.9, 24.27], [0.0, 1.84, 24.29], [-2.59, 0.0, 25.72], [-4.23, 2.92, 25.8], [-0.86, 3.86, 25.79], [-2.57, 1.87, 25.79], [-5.15, 0.09, 26.77], [-1.69, 2.89, 27.38], [-3.4, 4.0, 27.15], [-0.01, 1.78, 27.22], [-8.54, 5.72, 6.69], [-6.84, 2.86, 6.75], [-8.36, 3.86, 6.55], [-5.31, 1.85, 6.56], [-5.98, 5.72, 8.17], [-9.4, 2.86, 7.93], [-5.92, 3.89, 8.09], [-7.75, 1.83, 8.09], [-8.54, 5.72, 9.53], [-6.84, 2.86, 9.57], [-8.53, 3.87, 9.51], [-5.14, 1.86, 9.52], [-5.98, 5.73, 11.02], [0.85, 2.86, 10.98], [-5.98, 3.88, 11.02], [-7.69, 1.85, 11.02], [-10.25, 0.0, 12.48], [-6.84, 2.86, 12.48], [-8.54, 3.88, 12.48], [-5.13, 1.85, 12.48], [-7.69, 0.0, 13.96], [-9.4, 2.86, 13.96], [-5.98, 3.88, 13.96], [-7.69, 1.85, 13.96], [-10.25, 0.0, 15.44], [-6.84, 2.86, 15.44], [-8.54, 3.88, 15.44], [-5.13, 1.85, 15.44], [-7.69, 0.0, 16.92], [-9.4, 2.86, 16.92], [-5.98, 3.88, 16.92], [-7.69, 1.85, 16.92], [-10.25, 0.0, 18.4], [-6.84, 2.86, 18.4], [-8.54, 3.88, 18.4], [-5.13, 1.85, 18.4], [-7.69, 0.0, 19.88], [-9.4, 2.86, 19.88], [-5.98, 3.88, 19.88], [-7.69, 1.85, 19.88], [-10.25, 0.0, 21.36], [-6.84, 2.86, 21.36], [-8.54, 3.88, 21.36], [-5.13, 1.85, 21.36], [-7.69, 0.0, 22.83], [0.85, 2.86, 22.84], [-5.98, 3.88, 22.83], [-7.69, 1.85, 22.83], [1.7, 5.71, 24.22], [-6.84, 2.87, 24.3], [-8.55, 3.86, 24.3], [-5.13, 1.87, 24.31], [-7.69, 0.02, 25.8], [0.82, 2.83, 25.81], [-5.98, 3.9, 25.79], [-7.67, 1.86, 25.82], [1.54, 5.72, 26.76], [-6.8, 2.89, 27.2], [-8.63, 3.92, 27.16], [-5.06, 1.9, 27.24], [-6.31, 2.79, 49.21], [-4.62, 2.27, 49.46], [-4.55, 0.69, 48.58], [-2.8, 0.15, 48.43], [-5.13, 0.87, 46.75], [-6.89, 1.4, 46.63], [-2.3, 1.56, 45.72], [-4.14, 2.13, 45.73], [-6.48, 2.84, 43.88], [-4.64, 2.28, 43.87], [-4.55, 0.69, 42.92], [-2.78, 0.15, 42.86], [-5.13, 0.86, 41.15], [-6.9, 1.41, 41.09], [-2.29, 1.57, 40.14], [-4.13, 2.13, 40.13], [-6.48, 2.84, 38.29], [-4.64, 2.28, 38.28], [-4.55, 0.69, 37.33], [-2.78, 0.15, 37.27], [-5.13, 0.86, 35.56], [-6.9, 1.41, 35.5], [-2.29, 1.57, 34.55], [-4.13, 2.13, 34.54], [-6.48, 2.84, 32.7], [-4.66, 2.25, 32.69], [-4.55, 0.66, 31.74], [-2.77, 0.15, 31.61], [-5.13, 0.77, 29.97], [-6.91, 1.34, 29.9], [-2.33, 1.67, 28.9], [-4.18, 2.07, 28.98], [-1.61, 1.36, 49.21], [0.08, 0.84, 49.46], [-8.4, 4.99, 48.58], [-6.64, 4.45, 48.43], [1.28, 5.16, 46.75], [-0.48, 5.7, 46.63], [-7.86, 0.13, 45.72], [-9.7, 0.7, 45.73], [-1.78, 1.41, 43.88], [0.06, 0.85, 43.87], [-8.4, 4.99, 42.92], [-6.63, 4.44, 42.86], [1.28, 5.16, 41.15], [-0.49, 5.7, 41.09], [-7.85, 0.14, 40.14], [-9.68, 0.69, 40.13], [-1.78, 1.41, 38.29], [0.06, 0.85, 38.28], [-8.4, 4.99, 37.33], [-6.63, 4.44, 37.27], [1.28, 5.16, 35.56], [-0.49, 5.7, 35.5], [-7.85, 0.14, 34.55], [-9.68, 0.69, 34.54], [-1.79, 1.39, 32.7], [0.05, 0.87, 32.7], [-8.4, 5.02, 31.73], [-6.64, 4.45, 31.68], [1.28, 5.27, 29.94], [-2.21, 0.01, 29.76], [-7.84, 0.13, 28.91], [-9.58, 0.79, 28.97], [-5.46, 5.65, 49.21], [-3.76, 5.13, 49.46], [-3.7, 3.56, 48.58], [-1.94, 3.02, 48.43], [-4.27, 3.73, 46.75], [-6.04, 4.27, 46.63], [-1.45, 4.43, 45.72], [-3.29, 4.99, 45.73], [-5.63, 5.71, 43.88], [-3.79, 5.15, 43.87], [-3.7, 3.56, 42.92], [-1.93, 3.01, 42.86], [-4.28, 3.72, 41.15], [-6.04, 4.27, 41.09], [-1.44, 4.43, 40.14], [-3.28, 4.99, 40.13], [-5.63, 5.71, 38.29], [-3.79, 5.15, 38.28], [-3.7, 3.56, 37.33], [-1.93, 3.01, 37.27], [-4.28, 3.72, 35.56], [-6.04, 4.27, 35.5], [-1.44, 4.43, 34.55], [-3.28, 4.99, 34.54], [-5.63, 5.7, 32.7], [-3.8, 5.13, 32.69], [-3.72, 3.53, 31.76], [-1.95, 3.02, 31.73], [-4.32, 3.68, 29.99], [-6.06, 4.32, 29.89], [-1.38, 4.33, 28.92], [-3.21, 4.85, 29.03], [-0.76, 4.22, 49.21], [0.94, 3.7, 49.46], [-9.25, 2.13, 48.58], [-7.5, 1.58, 48.43], [0.43, 2.3, 46.75], [-1.34, 2.84, 46.63], [-7.0, 3.0, 45.72], [-8.84, 3.56, 45.73], [-0.93, 4.27, 43.88], [0.91, 3.72, 43.87], [-9.25, 2.13, 42.92], [-7.48, 1.58, 42.86], [0.42, 2.29, 41.15], [-1.35, 2.84, 41.09], [-6.99, 3.0, 40.14], [-8.83, 3.56, 40.13], [-0.93, 4.27, 38.29], [0.91, 3.72, 38.28], [-9.25, 2.13, 37.33], [-7.48, 1.58, 37.27], [0.42, 2.29, 35.56], [-1.35, 2.84, 35.5], [-6.99, 3.0, 34.55], [-8.83, 3.56, 34.54], [-0.92, 4.29, 32.69], [0.91, 3.74, 32.69], [-9.23, 2.14, 31.77], [-7.47, 1.57, 31.69], [0.43, 2.35, 30.02], [-1.35, 2.83, 30.01], [-7.02, 2.98, 29.05], [-8.83, 3.62, 29.06]], "largest_force_eV_per_A": 0.048}, "run_times": ["structure search with the learned potential PET-MAD and D3 (248 atoms): 411 s on 16 vCPUs (AMD EPYC).", "r²SCAN+rVV10 potentials and edges of a bulk crystal in our DFT code, 2 runs (4 to 8 atoms): 4 to 5 s each on 16 vCPUs (AMD EPYC).", "HSE06 band edges of a bulk crystal in our DFT code, 2 runs (4 to 8 atoms): 7 to 13 s each on 16 vCPUs (AMD EPYC, Intel Xeon).", "r²SCAN+rVV10 relaxation of a slab in our DFT code, 3 runs (120 to 248 atoms): 84 to 1,096 s each on 16 vCPUs (AMD EPYC).", "r²SCAN+rVV10 single point of a slab in our DFT code, 3 runs (120 to 248 atoms): 61 to 592 s each on 16 vCPUs (Intel Xeon)."]}